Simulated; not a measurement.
{"subject": "Segregation of Cl to the Σ3 (111)[1-10] symmetric tilt boundary of Cu (fcc)", "series": ["Guests at the Σ3 (111)[1-10] symmetric tilt boundary of Cu (fcc), in which the guest changes", "Cl at the grain boundaries of Cu (fcc), in which the boundary changes", "Cl at the Σ3 (111)[1-10] symmetric tilt boundary of fcc metals, in which the host changes"], "method": "Plane-wave PAW r²SCAN, at a cutoff of 450 eV, with no spin–orbit coupling, zero-point energy or entropy. The periodic cell has 144 sites and one guest for every 0.66 nm² of the boundary, 8.8 Å from its images. Its size is fixed, and its second boundary, whose atoms are held, is 12.4 Å away. The learned potential PET-MAD proposed forms at the boundary from 33 starts. r²SCAN relaxed 3 of those forms, mostly the likeliest to be lowest. The perfect crystal, in a cell of 108 sites, was searched likewise. The starts had the guest both on sites and in holes, and an atom that it replaces goes to the perfect crystal. A guest beside a vacancy wasn't tried, and a large one may lie lower there. Relaxations ran to 0.015 eV/Å, looser than the program's default, on 6 k-points with a Gaussian smearing of 0.25 eV. Each energy is a single point on 35 k-points, at a smearing of 0.15 eV, with a search for lower electronic states, extrapolated to no smearing. In those the program solves a few k-points and interpolates to the rest, which isn't its default, and the search's trials take a coarser mesh. The other cells' meshes are about as dense. The other methods are such single points on r²SCAN's lowest structures, scaled to their own volume of Cu: PBEsol (390 eV, lengths × 0.9964) and RPBE (390 eV, lengths × 1.0269). Neighbours are an element's atoms up to 1.25 times as far as its nearest. A segregation energy is a form's energy less that of the guest's lowest form in the perfect crystal, so a negative one means that the boundary binds it. Whether the guest would dissolve or precipitate isn't tested.", "known_errors": "In our tests on 14 cases in metals, twice the area moved the lowest segregation energy by 0.04 eV on average (6% of the mean size, and at most 0.20 eV), and the change in the work of separation by 0.05 eV on average (5% of the mean size, and at most 0.39 eV). Harder searches on other potentials found a form over 0.05 eV lower, in the bulk or at the boundary, in none of 40 random cases, and on the faces in 1 of 40.", "lab_check": "This sort missed its lab check, of segregation energies in metals. Differences between guests' enthalpies in one metal were off by 0.43 eV, or 139% of their measured size. The median of three of our higher-energy boundaries stood for a polycrystal. Ours is the lowest site's energy at 0 K, while a measurement is made hot, and averages over many sites.", "clean_boundary": {"method": "r²SCAN", "crystal": "fcc", "sigma": 3, "disorientation_deg": 60.0, "energy_J_m2": 0.024, "excess_volume_A": -0.0, "work_of_separation_J_m2": 3.15, "roomiest_hole_radius_A": 1.79, "roomiest_hole_radius_in_the_bulk_A": 1.79, "repeat_in_coincidence_cells": 1, "found_by": "A search of 3,379 trials on interatomic potentials, ranked by the learned PET-MAD, varied the grains' slide, the boundary's number of atoms and its repeat, at the crystal's composition. r²SCAN relaxed the lowest candidates, and this is the lowest of those that ended soundly, or the simplest that ties with it."}, "in_the_perfect_crystal": [{"form": "in place of Cu", "r²SCAN": {"site_without_the_guest": {"neighbours": "12 Cu at a mean 2.53 Å", "Voronoi_volume_A3": 11.4}, "guest_to_neighbours_A": {"Cu": [2.61, 2.61, 2.61, 2.61, 2.61, 2.61, 2.61, 2.61, 2.61, 2.61, 2.61, 2.62]}, "guest_Voronoi_volume_A3": 12.6, "largest_move_of_the_host_A": 0.09, "guest_Bader_charge_e": -0.61}}], "at_the_boundary": [{"form": "in place of Cu, 2.1 Å from the plane", "such_places_per_nm2": 36.13, "r²SCAN": {"site_without_the_guest": {"neighbours": "12 Cu at a mean 2.53 Å", "Voronoi_volume_A3": 11.4}, "guest_to_neighbours_A": {"Cu": [2.58, 2.58, 2.58, 2.6, 2.6, 2.6, 2.6, 2.6, 2.6, 2.67, 2.67, 2.67]}, "guest_Voronoi_volume_A3": 12.6, "largest_move_of_the_host_A": 0.11, "guest_Bader_charge_e": -0.6, "segregation_energy_eV": 0.01}}, {"form": "in place of Cu, on the plane", "such_places_per_nm2": 18.06, "r²SCAN": {"site_without_the_guest": {"neighbours": "12 Cu at a mean 2.53 Å", "Voronoi_volume_A3": 11.4}, "guest_to_neighbours_A": {"Cu": [2.59, 2.59, 2.6, 2.6, 2.61, 2.61, 2.62, 2.62, 2.62, 2.63, 2.63, 2.64]}, "guest_Voronoi_volume_A3": 12.6, "largest_move_of_the_host_A": 0.11, "guest_Bader_charge_e": -0.6}}], "lowest_form": {"segregation_energy_eV": {"r²SCAN": 0.01, "PBEsol": 0.0, "RPBE": 0.01}, "agreement": "In r²SCAN, PBEsol and RPBE the value is within 0.05 eV of zero."}, "cohesion": {"method": "The cell is parted at the weakest cut that was found for the clean boundary (others may be as weak) by 13 Å of vacuum, with a dipole correction, and relaxed. The change in the work of separation is the guest's energy on the faces less that in its lowest form at the boundary (Rice and Wang's measure), so a positive one strengthens it and a negative one embrittles it. This is ideal brittle parting, with no plasticity, and it matters only as far as the guest gathers there. r²SCAN relaxed 4 of the potential's forms on the faces.", "lab_check": "This sort passed its lab check, of the sign of a guest's effect on cohesion in metals. Most of those measurements are loose, and the size of the change is unchecked.", "with_the_guest_in_its_lowest_form_on_or_just_under_either_face": {"form": "added, 1.9 Å beyond the outermost plane of a face", "r²SCAN": {"guest_to_neighbours_A": {"Cu": [2.36, 2.36, 2.36]}, "largest_move_of_the_host_A": 0.09, "guest_Bader_charge_e": -0.55, "change_in_work_function_eV": 0.1, "segregation_energy_eV": -3.81}, "change_in_work_of_separation_eV_per_guest": {"r²SCAN": -3.82, "PBEsol": -3.58, "RPBE": -3.44}, "at_this_coverage": {"r²SCAN": {"J_m2": -0.92, "percent_of_the_clean_work": -29.2}}, "agreement": "The methods agree on the sign. In r²SCAN, PBEsol and RPBE it lowers the work of separation of the boundary. They span 0.38 eV, or 10% of the largest."}, "with_the_guest_left_where_that_cut_finds_it": {"form": "1.7 Å beyond the outermost plane of a face, with one Cu site left empty 2.2 Å away", "r²SCAN": {"site_without_the_guest": {"neighbours": "9 Cu at a mean 2.52 Å"}, "guest_off_that_site_A": 2.24, "guest_to_neighbours_A": {"Cu": [2.26, 2.26]}, "largest_move_of_the_host_A": 0.08, "guest_Bader_charge_e": -0.57, "change_in_work_function_eV": 0.19, "segregation_energy_eV": -3.13}, "change_in_work_of_separation_eV_per_guest": {"r²SCAN": -3.14, "PBEsol": -2.82, "RPBE": -2.91}, "at_this_coverage": {"r²SCAN": {"J_m2": -0.76, "percent_of_the_clean_work": -24.0}}, "agreement": "The methods agree on the sign. In r²SCAN, PBEsol and RPBE it lowers the work of this parting, which isn't the easiest. They span 0.32 eV, or 10% of the largest."}}, "structure": {"about": "The lowest form at the boundary, relaxed in r²SCAN, in Å, from the guest outwards. The boundary is normal to z.", "cell": [[7.585, -4.379, 0.0], [7.585, 4.379, 0.0], [0.0, 0.0, 24.772]], "atoms": "Cl 0.00 0.00 0.00; Cu -1.31 -0.75 2.09; Cu 0.00 1.51 2.09; Cu 1.31 -0.75 2.09; Cu -1.30 -2.25 -0.06; Cu 1.30 2.25 -0.06; Cu -2.60 0.00 -0.07; Cu -1.30 2.25 -0.07; Cu 1.30 -2.25 -0.06; Cu 2.60 0.00 -0.06; Cu -1.30 0.75 -2.20; Cu 1.30 0.75 -2.20; Cu 0.00 -1.50 -2.20; Cu 0.00 -2.93 2.03; Cu 2.54 1.47 2.03; Cu -2.54 1.47 2.03; Cu 0.00 2.92 -2.14; Cu -2.53 -1.46 -2.14; Cu 2.54 -1.46 -2.14; Cu 0.00 0.00 4.10; Cu 3.79 -0.73 2.02; Cu -3.80 -0.73 2.02; Cu -3.79 -2.19 -0.06; Cu 0.00 4.38 -0.06; Cu 3.79 -2.19 -0.06; Cu -3.79 0.73 -2.14; Cu -2.53 2.92 -2.14; Cu 3.80 0.73 -2.14; Cu -1.26 -0.74 -4.21; Cu 0.01 1.46 -4.21; Cu 1.27 -0.74 -4.21; Cu -2.53 0.01 4.10; Cu -1.27 2.19 4.10; Cu -1.26 -2.20 4.10; Cu 1.28 2.19 4.10; Cu 1.26 -2.20 4.10; Cu 2.54 0.01 4.10; Cu -5.06 0.00 -0.06; Cu 5.06 0.00 -0.06; Cu -2.54 1.46 -4.22; Cu 2.55 1.46 -4.22; Cu 0.01 -2.94 -4.22; Cu 5.06 1.46 2.02; Cu -5.06 1.46 2.02; Cu -5.05 -1.46 -2.14; Cu -3.79 -0.73 -4.21; Cu -1.26 3.65 -4.21; Cu 3.80 -0.73 -4.20; Cu -3.78 -2.19 4.10; Cu 0.00 4.37 4.10; Cu 3.79 -2.19 4.10; Cu 0.01 -0.01 -6.27; Cu -1.25 0.72 6.16; Cu 0.01 -1.46 6.16; Cu 1.27 0.73 6.16; Cu -5.05 0.00 4.09; Cu 5.06 0.00 4.09; Cu 6.31 -0.73 2.02; Cu -6.32 -0.73 2.02; Cu -6.32 0.72 -2.14; Cu 6.32 0.73 -2.14; Cu -5.05 1.45 -4.20; Cu 5.07 1.45 -4.20; Cu -2.52 -0.01 -6.27; Cu -1.25 2.18 -6.27; Cu -1.25 -2.20 -6.27; Cu 1.28 2.18 -6.27; Cu 1.28 -2.20 -6.27; Cu 2.54 -0.01 -6.27; Cu -2.52 -1.46 6.15; Cu 0.01 2.91 6.15; Cu 2.53 -1.46 6.15; Cu -3.78 0.73 6.15; Cu -2.52 2.91 6.15; Cu 3.80 0.73 6.15; Cu -6.31 -0.73 -4.20; Cu -3.78 -2.19 -6.27; Cu 0.01 4.37 -6.27; Cu -3.78 2.18 -6.27; Cu -5.04 -0.01 -6.27; Cu 5.07 -0.01 -6.27; Cu -5.05 -1.46 6.15; Cu -1.25 -0.74 8.21; Cu 0.01 1.45 8.21; Cu 1.27 -0.74 8.21; Cu -1.25 0.72 -8.33; Cu 0.02 -1.47 -8.33; Cu 1.28 0.72 -8.33; Cu -2.52 1.45 8.21; Cu 0.01 -2.93 8.21; Cu 2.54 1.46 8.21; Cu -2.51 -1.47 -8.33; Cu 0.02 2.91 -8.33; Cu 2.55 -1.47 -8.33; Cu -6.31 0.72 6.15; Cu 6.33 0.72 6.15; Cu -3.78 -0.74 8.21; Cu -1.25 3.64 8.21; Cu -2.52 -2.92 8.21; Cu 1.27 3.64 8.21; Cu 3.80 -0.74 8.21; Cu -3.77 0.72 -8.32; Cu -2.51 2.91 -8.33; Cu 2.55 2.91 -8.32; Cu -1.24 -3.66 -8.32; Cu 3.81 0.72 -8.32; Cu -5.05 1.45 8.21; Cu 0.01 -0.01 10.27; Cu -6.30 0.72 -8.32; Cu 0.02 1.45 -10.39; Cu -1.24 -0.74 -10.39; Cu 1.29 -0.74 -10.39; Cu -2.52 -0.01 10.27; Cu -1.25 2.18 10.27; Cu -1.25 -2.20 10.27; Cu 1.28 2.18 10.27; Cu 1.28 -2.20 10.27; Cu 2.54 -0.01 10.27; Cu -2.51 1.45 -10.39; Cu 0.02 -2.93 -10.39; Cu 2.55 1.45 -10.39; Cu -3.77 -0.74 -10.39; Cu -1.24 3.64 -10.39; Cu -2.51 -2.93 -10.39; Cu 3.82 -0.74 -10.39; Cu -3.78 2.18 10.27; Cu -3.78 -2.20 10.27; Cu 0.01 4.37 10.27; Cu -5.04 -0.01 10.26; Cu 5.07 -0.01 10.26; Cu -5.03 1.45 -10.39; Cu -6.30 -0.74 -10.39; Cu -1.25 0.72 12.32; Cu 0.02 -1.47 12.32; Cu 1.28 0.72 12.32; Cu -2.51 -1.47 12.32; Cu 0.02 2.91 12.32; Cu 2.55 -1.47 12.32; Cu -3.78 0.72 12.32; Cu -2.51 2.91 12.32; Cu 2.55 2.91 12.32; Cu -1.25 -3.66 12.32; Cu 3.81 0.72 12.32; Cu -6.30 0.72 12.32"}, "run_times": ["relaxations with the learned potential PET-MAD, which propose the guest's sites, 3 runs (108 to 144 atoms): 118 to 149 s each on 16 vCPUs (AMD EPYC, Intel Xeon).", "r²SCAN relaxation, 10 runs (108 to 145 atoms): 95 to 523 s each on 8 vCPUs (AMD EPYC).", "r²SCAN single point, with a search for lower electronic states, in the DFT code, 3 runs (108 to 144 atoms): 354 to 921 s each on 16 vCPUs (AMD EPYC).", "r²SCAN single point, with a search for lower electronic states, in the DFT code, 5 runs (108 to 145 atoms): 31 to 231 s each on one H200.", "PBEsol stresses of the perfect crystal, for its lattice, in the DFT code (1 atoms): 4 s on 16 vCPUs (AMD EPYC).", "PBEsol single point, with a search for lower electronic states, in the DFT code, 2 runs (108 atoms): 428 to 451 s each on 8 vCPUs (AMD EPYC).", "RPBE stresses of the perfect crystal, for its lattice, in the DFT code (1 atoms): 5 s on 16 vCPUs (AMD EPYC).", "RPBE single point, with a search for lower electronic states, in the DFT code, 2 runs (108 atoms): 426 to 662 s each on 8 vCPUs (AMD EPYC).", "PBEsol single point, with a search for lower electronic states, in the DFT code, 2 runs (144 atoms): 23 to 26 s each on one H100.", "RPBE single point, with a search for lower electronic states, in the DFT code, 3 runs (144 to 145 atoms): 35 to 60 s each on one H200.", "RPBE single point, with a search for lower electronic states, in the DFT code, 2 runs (144 atoms): 27 to 33 s each on one H100.", "r²SCAN relaxation (144 atoms): 144 s on 16 vCPUs (AMD EPYC).", "r²SCAN relaxation, 3 runs (144 to 145 atoms): 13 to 15 s each on one H100.", "r²SCAN relaxation, 2 runs (144 to 145 atoms): 14 s each on one H200.", "r²SCAN single point, with a search for lower electronic states, in the DFT code (145 atoms): 70 s on one H100.", "PBEsol single point, with a search for lower electronic states, in the DFT code, 3 runs (144 to 145 atoms): 34 to 41 s each on one H200."]}